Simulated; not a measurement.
{"material": "R-3 BaSnF₆(10-10) on F-43m BN(100)", "family": "junctions of semiconductors and insulators", "design": {"substrate": "BN F-43m", "film": "BaSnF6", "fit": 1}, "method": "One abrupt interface between two stoichiometric slabs in vacuum, at 0 K, with the film strained to the substrate. Indices are on the axes of each space group's standard setting. Each crystal was relaxed beforehand in r²SCAN+rVV10 in VASP. The learned potential PET-MAD ranked its faces and endings, and with D3 chose the arrangement, and but for magnetic metals and some other magnets set the film's thinning and inner displacements and each slab's far face, which DFT holds as they are. r²SCAN+rVV10 in our DFT code (PAW, 480 eV, dipole correction) relaxed up to 6 Å on each side of the interface, and the same atoms of each slab alone, for up to three pairs of endings. The values are those of the pair with the highest work of separation less the cost of its two cuts, which is the potential's less what the bare slabs gain in DFT. Band edges are those of the unstrained bulk crystals in HSE06, plus any spin–orbit shift from r²SCAN in VASP, lined up by the atoms' potentials in each slab's middle, and followed to the interface along any field there.", "check_against_measurements": {"summary": "The valence offsets were compared with published measurements on 103 pairs, whatever face was measured, and the conduction offsets on 40, many of them derived from measured gaps. They were 0.91 and 0.93 eV off (root mean square). Half of the valence offsets were within 0.38 eV, but 19 missed by over 1 eV, and the worst by 3.9 eV. Sorted afterwards, those with a face that is said to be made neutral by a partly filled plane, or with a warning of a field, did no better than predicting no change, and those with a gap of over 6 eV were about 1.2 eV off. The work and the dipole are unchecked. About a fifth of the library was added after this comparison: most of its magnets, ordered alloys and semimetals, every crystal of over 24 atoms, and those with Pr, Nd or a noble gas.", "properties": {"valence offset": {"bar": "missed, with a mean error in a change of 0.92 eV, against a bar of 0.35 and 1.76 for predicting no change", "least_change_taken_as_resolved": "0.95 eV"}, "conduction offset": {"bar": "missed, with a mean error in a change of 0.70 eV, against a bar of 0.35 and 1.42 for predicting no change", "least_change_taken_as_resolved": "0.95 eV"}}}, "known_limit": "Our DFT code often warns that a k-mesh, which is shifted off Γ, lacks the crystal's symmetry. For 107 bulk crystals with that warning, the HSE06 gaps were within 0.1 eV of VASP's. Its effect on the slabs is untested.", "warnings": ["Nothing tests how far the two crystals would react in time, or whether this interface could be grown. Other faces, endings or oxygen contents can give very different values."], "caution": "Some of these results are doubtful; see the notes after them.", "substrate": {"formula": "BN", "space_group": "F-43m", "lattice_lengths_A": [3.611, 3.611, 3.611], "face": "(100)", "cells_in_the_ending": 2, "outer_planes_before_relaxing": "B, N₂ at 0.9 Å, B₂ at 1.8 Å, N₂ at 2.7 Å", "on_the_relaxed_bare_face": "each element's outermost atom lies at a depth of 0.0 Å for B and 0.4 Å for N", "hse06_gap_eV": 5.79, "r2scan_rvv10_gap_without_spin_orbit_coupling_eV": 4.96, "spin_orbit_coupling_included": false, "bare_ionisation_energy_eV": 6.31, "bare_electron_affinity_eV": 0.52}, "film": {"formula": "BaSnF6", "space_group": "R-3", "lattice_lengths_A": [7.32, 7.32, 7.318], "face": "(10-10)", "cells_in_the_ending": 1, "outer_planes_before_relaxing": "F, F at 0.4 Å, F at 1.1 Å, BaSn at 1.5 Å (the cut goes through a plane of F₂, and leaves it partly filled, with F)", "on_the_relaxed_bare_face": "each element's outermost atom lies at a depth of 0.0 Å for F, 1.4 Å for Sn and 1.6 Å for Ba", "note": "The lattice lengths are the unstrained crystal's, and the bare levels the strained film's.", "hse06_gap_eV": 7.75, "r2scan_rvv10_gap_without_spin_orbit_coupling_eV": 6.27, "spin_orbit_coupling_included": true, "bare_ionisation_energy_eV": 11.19, "bare_electron_affinity_eV": 3.44}, "fit": "1 cell of BaSnF₆(10-10) on 8 of BN(100), with [1-210] along [001], in 52.1 Å² and 200 atoms; the film is strained by −1.3% and −1.4% in the plane and +1.1% along its normal", "values": {"valence_offset_eV": -5.02, "conduction_offset_eV": -3.06, "work_of_separation_J_per_m2": 1.67, "shortest_distance_across_A": 1.37, "interface_dipole_eV": -0.14, "alignment": "staggered (type II), with the lower conduction edge in BaSnF₆ and the higher valence edge in BN"}, "standard_errors": {}, "definitions": {"valence_offset_eV": "The film's valence edge less the substrate's.", "conduction_offset_eV": "The film's conduction edge less the substrate's.", "work_of_separation_J_per_m2": "The energy to part the interface into two relaxed slabs, with the film still strained.", "shortest_distance_across_A": "The shortest distance between an atom of the substrate and one of the film.", "interface_dipole_eV": "How far joining raises the film's levels against the substrate's, from where a common vacuum level puts them."}, "search": ["the learned potential PET-MAD, with D3's dispersion, relaxed 32 placings of 2 pairs of endings, and has a work of separation of 2.08 J/m² for this one", "BN(100) is made neutral by a partly filled outer plane, and ends, before relaxing and in 2 cells of its face, in B, N₂ at 0.9 Å, B₂ at 1.8 Å, N₂ at 2.7 Å", "BaSnF₆ ends, before relaxing and in one cell of its face, in F, F at 0.4 Å, F at 1.1 Å, BaSn at 1.5 Å (the cut goes through a plane of F₂, and leaves it partly filled, with F)"], "other_endings": ["in the same DFT with BN ending in N, B₂ at 0.9 Å, N₂ at 1.8 Å, B₂ at 2.7 Å, which ranks 0.12 J/m² behind: valence offset −3.69 eV, conduction offset −1.73 eV, dipole −2.71 eV and work of separation 1.58 J/m², with a bare ionisation energy of 10.21 eV for BN and F–B nearest across (its joined cell's furthest atom, of F, moved 1.88 Å; less sure, for states deep in a bare slab's gap, a rearranged joined cell and the start of a reaction or of mixing)"], "bonding": "shortest distance across 1.37 Å (F–B, the film's atom first); contacts within 1.17 times their covalent radii and 0.7 Å of both atoms' shortest: F–B 7.7 per nm² at 1.37–1.43 Å", "structure": {"cell_A": [[5.106, 5.106, 0.0], [-5.106, 5.106, 0.0], [0.0, 0.0, 48.0]], "symbols": "B N N B B N N B B N N B B N N B B N N B B N N B B N N B B N N B B N N B B N N B B N N B B N N B B N N B B N N B B N N B B N N B B N N B B N N B B N N B B N N B B N N B B N N B B N N B B N N B B N N B B N N B B N N B B N N B B N N B B N N B B N N B B N N B F F F Ba Sn F F F F F F Ba Sn F F F F F F Ba Sn F F F F F F Ba Sn F F F F F F Ba Sn F F F F F F Ba Sn F F F F F F Ba Sn F F F F F F Ba Sn F F F F F F Ba Sn F F F", "substrate_atoms": 128, "positions_from_the_learned_potential_A": [[5.1, 5.11, 6.71], [-0.0, 3.84, 7.09], [-0.0, 1.27, 7.1], [-1.28, 3.83, 8.0], [-1.28, 1.28, 8.0], [-1.26, 2.55, 8.91], [1.26, 2.55, 8.91], [-5.11, 5.11, 9.81], [0.0, 2.55, 9.82], [0.0, 3.83, 10.7], [0.0, 1.28, 10.7], [-1.28, 3.83, 11.61], [-1.28, 1.28, 11.61], [-1.28, 2.55, 12.51], [1.28, 2.55, 12.51], [0.0, 0.0, 13.41], [-0.0, 2.55, 13.41], [-0.0, 3.83, 14.32], [0.0, 1.28, 14.32], [1.28, 1.28, 15.22], [-1.28, 1.28, 15.22], [-1.28, 2.55, 16.12], [1.28, 2.55, 16.12], [-0.0, 0.0, 17.03], [-0.0, 2.55, 17.03], [0.0, 3.84, 17.9], [-0.0, 1.26, 17.92], [-3.81, 6.38, 18.85], [3.83, 6.38, 18.89], [-1.2, 2.56, 19.73], [1.25, 2.57, 19.65], [0.06, 2.66, 20.41], [2.55, 7.66, 6.71], [-2.55, 6.39, 7.09], [-2.55, 3.82, 7.1], [1.28, 1.28, 8.0], [-3.83, 3.83, 8.0], [-3.82, 5.11, 8.91], [-1.29, 5.11, 8.91], [-2.55, 2.55, 9.81], [-2.55, 5.11, 9.82], [-2.55, 6.38, 10.7], [-2.55, 3.83, 10.7], [1.28, 1.28, 11.61], [-3.83, 3.83, 11.61], [-3.83, 5.11, 12.51], [-1.28, 5.11, 12.51], [-2.55, 2.55, 13.41], [-2.55, 5.11, 13.41], [-2.55, 6.38, 14.32], [-2.55, 3.83, 14.32], [-1.28, 3.83, 15.22], [-3.83, 3.83, 15.22], [-3.83, 5.11, 16.12], [-1.28, 5.11, 16.12], [-2.55, 2.55, 17.03], [-2.55, 5.1, 17.03], [-2.56, 6.39, 17.89], [-2.56, 3.81, 17.92], [-1.26, 3.83, 18.85], [1.27, 8.94, 18.87], [-3.76, 5.12, 19.74], [-1.31, 5.12, 19.68], [-2.51, 5.01, 20.4], [2.55, 2.55, 6.71], [2.55, 6.39, 7.09], [2.55, 3.82, 7.1], [1.28, 6.38, 8.0], [1.28, 3.83, 8.0], [1.29, 5.11, 8.91], [3.82, 5.11, 8.91], [-2.55, 7.66, 9.81], [2.55, 5.11, 9.82], [2.55, 6.38, 10.7], [2.55, 3.83, 10.7], [1.28, 6.38, 11.61], [1.28, 3.83, 11.61], [1.28, 5.11, 12.51], [3.83, 5.11, 12.51], [2.55, 2.55, 13.41], [2.55, 5.11, 13.41], [2.55, 6.38, 14.32], [2.55, 3.83, 14.32], [3.83, 3.83, 15.22], [1.28, 3.83, 15.22], [1.28, 5.11, 16.12], [3.83, 5.11, 16.12], [-2.55, 7.66, 17.02], [2.56, 5.12, 17.03], [2.56, 6.4, 17.92], [2.56, 3.83, 17.89], [3.82, 3.83, 18.84], [1.28, 3.83, 18.82], [1.33, 5.1, 19.69], [3.76, 5.1, 19.74], [2.53, 4.92, 20.44], [-0.0, 5.11, 6.71], [-0.0, 8.95, 7.09], [-0.0, 6.38, 7.1], [3.83, 3.83, 8.0], [-1.28, 6.38, 8.0], [-1.26, 7.66, 8.91], [1.26, 7.66, 8.91], [0.0, 5.11, 9.81], [0.0, 7.66, 9.82], [0.0, 8.94, 10.7], [-0.0, 6.38, 10.7], [3.83, 3.83, 11.61], [-1.28, 6.38, 11.61], [-1.28, 7.66, 12.51], [1.28, 7.66, 12.51], [0.0, 5.11, 13.41], [-0.0, 7.66, 13.41], [-0.0, 8.94, 14.32], [-0.0, 6.38, 14.32], [1.28, 6.38, 15.22], [-1.28, 6.38, 15.22], [-1.28, 7.66, 16.12], [1.28, 7.66, 16.12], [0.0, 5.11, 17.02], [0.0, 7.66, 17.03], [0.0, 8.96, 17.92], [0.01, 6.37, 17.9], [1.28, 6.38, 18.87], [-1.28, 6.38, 18.82], [-1.25, 7.65, 19.65], [1.2, 7.65, 19.73], [-0.06, 7.71, 20.39], [3.11, 6.54, 41.29], [-4.23, 5.61, 40.94], [-0.93, 9.01, 40.2], [1.67, 8.36, 39.69], [4.33, 5.85, 39.91], [-0.62, 2.68, 39.45], [2.19, 2.24, 39.08], [-0.09, 6.53, 38.86], [2.66, 5.87, 38.79], [-4.8, 5.34, 38.3], [-1.91, 4.78, 38.15], [0.87, 4.11, 37.63], [-1.7, 6.71, 37.71], [-1.44, 8.61, 37.25], [1.39, 8.08, 37.0], [-0.96, 2.35, 36.64], [-3.27, 6.79, 36.49], [-0.54, 6.08, 36.23], [2.37, 5.62, 35.9], [0.01, 10.12, 35.54], [2.55, 7.54, 35.49], [-2.4, 4.36, 35.11], [0.53, 3.83, 34.86], [-1.79, 8.31, 34.49], [0.93, 7.62, 34.37], [-1.39, 1.88, 34.0], [-3.57, 6.46, 33.75], [-0.85, 5.84, 33.36], [1.7, 3.28, 33.36], [1.86, 5.22, 32.98], [-0.32, 9.79, 32.72], [-2.64, 4.06, 32.36], [0.08, 3.36, 32.23], [-2.24, 7.84, 31.86], [0.68, 7.31, 31.61], [3.4, 6.69, 31.23], [0.85, 9.24, 31.23], [-4.1, 6.07, 30.84], [-1.17, 5.53, 30.59], [1.61, 4.91, 30.22], [-0.77, 9.32, 30.1], [-3.09, 3.59, 29.73], [-0.17, 3.05, 29.47], [-2.56, 7.54, 29.09], [-0.0, 4.99, 29.09], [0.15, 6.92, 28.7], [3.08, 6.38, 28.45], [-4.34, 5.76, 28.08], [-1.62, 5.06, 27.96], [1.17, 4.44, 27.59], [-1.02, 9.0, 27.27], [1.72, 8.42, 27.01], [4.24, 5.83, 26.98], [-0.69, 2.65, 26.59], [-2.79, 7.26, 26.18], [0.02, 6.66, 25.9], [2.68, 5.87, 25.75], [-4.77, 5.36, 25.47], [-1.84, 4.81, 25.19], [0.8, 4.01, 24.92], [-1.56, 6.7, 24.74], [-1.46, 8.62, 24.27], [1.41, 8.42, 23.87], [-1.1, 2.33, 23.83], [-3.13, 6.78, 23.53], [-0.32, 5.97, 23.38], [2.53, 4.47, 21.74], [0.01, 0.14, 22.84], [2.41, 7.4, 22.41], [-2.5, 4.57, 21.75], [-0.09, 7.95, 21.75], [0.1, 2.87, 21.76]], "relaxed_positions_A": [[5.1, 5.11, 6.71], [-0.0, 3.84, 7.09], [-0.0, 1.27, 7.1], [-1.28, 3.83, 8.0], [-1.28, 1.28, 8.0], [-1.26, 2.55, 8.91], [1.26, 2.55, 8.91], [-5.11, 5.11, 9.81], [0.0, 2.55, 9.82], [0.0, 3.83, 10.7], [0.0, 1.28, 10.7], [-1.28, 3.83, 11.61], [-1.28, 1.28, 11.61], [-1.28, 2.55, 12.51], [1.28, 2.55, 12.51], [0.0, 0.0, 13.41], [0.0, 2.55, 13.41], [0.0, 3.83, 14.32], [0.0, 1.28, 14.32], [1.28, 1.28, 15.22], [-1.28, 1.28, 15.22], [-1.28, 2.55, 16.12], [1.28, 2.55, 16.12], [-0.0, 0.01, 17.03], [-0.0, 2.55, 17.03], [-0.0, 3.84, 17.92], [-0.0, 1.27, 17.93], [-3.82, 6.38, 18.85], [3.83, 6.38, 18.88], [-1.19, 2.56, 19.77], [1.26, 2.56, 19.67], [0.07, 2.71, 20.43], [2.55, 7.66, 6.71], [-2.55, 6.39, 7.09], [-2.55, 3.82, 7.1], [1.28, 1.28, 8.0], [-3.83, 3.83, 8.0], [-3.82, 5.11, 8.91], [-1.29, 5.11, 8.91], [-2.55, 2.55, 9.81], [-2.55, 5.11, 9.82], [-2.55, 6.38, 10.7], [-2.55, 3.83, 10.7], [1.28, 1.28, 11.61], [-3.83, 3.83, 11.61], [-3.83, 5.11, 12.51], [-1.28, 5.11, 12.51], [-2.55, 2.55, 13.41], [-2.55, 5.11, 13.41], [-2.55, 6.38, 14.32], [-2.55, 3.83, 14.32], [-1.28, 3.83, 15.22], [-3.83, 3.83, 15.22], [-3.83, 5.11, 16.12], [-1.28, 5.11, 16.12], [-2.55, 2.55, 17.03], [-2.56, 5.1, 17.03], [-2.56, 6.39, 17.9], [-2.56, 3.81, 17.94], [-1.27, 3.83, 18.84], [1.27, 8.94, 18.87], [-3.76, 5.13, 19.77], [-1.3, 5.12, 19.7], [-2.5, 5.01, 20.42], [2.55, 2.55, 6.71], [2.55, 6.39, 7.09], [2.55, 3.82, 7.1], [1.28, 6.38, 8.0], [1.28, 3.83, 8.0], [1.29, 5.11, 8.91], [3.82, 5.11, 8.91], [-2.55, 7.66, 9.81], [2.55, 5.11, 9.82], [2.55, 6.38, 10.7], [2.55, 3.83, 10.7], [1.28, 6.38, 11.61], [1.28, 3.83, 11.61], [1.28, 5.11, 12.51], [3.83, 5.11, 12.51], [2.55, 2.55, 13.41], [2.55, 5.11, 13.41], [2.55, 6.38, 14.32], [2.55, 3.83, 14.32], [3.83, 3.83, 15.22], [1.28, 3.83, 15.22], [1.28, 5.11, 16.12], [3.83, 5.11, 16.12], [-2.55, 7.66, 17.01], [2.55, 5.11, 17.03], [2.55, 6.4, 17.94], [2.56, 3.83, 17.9], [3.82, 3.83, 18.83], [1.29, 3.83, 18.81], [1.32, 5.1, 19.72], [3.76, 5.1, 19.76], [2.52, 4.9, 20.46], [-0.0, 5.11, 6.71], [-0.0, 8.95, 7.09], [-0.0, 6.38, 7.1], [3.83, 3.83, 8.0], [-1.28, 6.38, 8.0], [-1.26, 7.66, 8.91], [1.26, 7.66, 8.91], [0.0, 5.11, 9.81], [0.0, 7.66, 9.82], [0.0, 8.94, 10.7], [0.0, 6.38, 10.7], [3.83, 3.83, 11.61], [-1.28, 6.38, 11.61], [-1.28, 7.66, 12.51], [1.28, 7.66, 12.51], [0.0, 5.11, 13.41], [0.0, 7.66, 13.41], [0.0, 8.94, 14.32], [0.0, 6.38, 14.32], [1.28, 6.38, 15.22], [-1.28, 6.38, 15.22], [-1.28, 7.66, 16.12], [1.28, 7.66, 16.12], [0.0, 5.11, 17.02], [0.0, 7.66, 17.03], [0.0, 8.95, 17.93], [0.01, 6.37, 17.91], [1.27, 6.37, 18.87], [-1.28, 6.38, 18.81], [-1.27, 7.64, 19.66], [1.19, 7.65, 19.77], [-0.09, 7.69, 20.41], [3.16, 6.5, 41.12], [-4.18, 5.57, 40.77], [-0.88, 8.97, 40.03], [1.72, 8.32, 39.53], [4.38, 5.81, 39.74], [-0.57, 2.64, 39.28], [2.24, 2.2, 38.92], [-0.04, 6.49, 38.69], [2.7, 5.82, 38.62], [-4.76, 5.3, 38.13], [-1.86, 4.74, 37.98], [0.92, 4.07, 37.47], [-1.65, 6.67, 37.54], [-1.39, 8.57, 37.08], [1.44, 8.04, 36.83], [-0.91, 2.31, 36.47], [-3.22, 6.75, 36.32], [-0.49, 6.04, 36.06], [2.42, 5.58, 35.73], [0.05, 10.08, 35.38], [2.6, 7.5, 35.32], [-2.35, 4.32, 34.95], [0.58, 3.79, 34.69], [-1.74, 8.27, 34.33], [0.98, 7.58, 34.2], [-1.34, 1.84, 33.83], [-3.52, 6.42, 33.58], [-0.81, 5.79, 33.2], [1.75, 3.24, 33.19], [1.9, 5.17, 32.81], [-0.28, 9.75, 32.56], [-2.59, 4.02, 32.19], [0.13, 3.32, 32.06], [-2.19, 7.8, 31.7], [0.73, 7.27, 31.44], [3.45, 6.65, 31.06], [0.89, 9.2, 31.06], [-4.05, 6.03, 30.67], [-1.13, 5.49, 30.42], [1.66, 4.87, 30.05], [-0.72, 9.28, 29.93], [-3.04, 3.54, 29.56], [-0.12, 3.01, 29.31], [-2.51, 7.5, 28.92], [0.04, 4.94, 28.92], [0.2, 6.88, 28.54], [3.13, 6.34, 28.28], [-4.3, 5.72, 27.92], [-1.58, 5.02, 27.79], [1.21, 4.4, 27.42], [-0.96, 8.97, 27.15], [1.78, 8.38, 26.72], [4.28, 5.79, 26.81], [-0.63, 2.62, 26.48], [-2.74, 7.22, 26.07], [0.06, 6.61, 25.78], [2.7, 5.82, 25.63], [-4.7, 5.33, 25.33], [-1.8, 4.79, 25.08], [0.82, 3.94, 24.67], [-1.52, 6.68, 24.61], [-1.41, 8.61, 24.21], [1.43, 8.41, 23.78], [-1.08, 2.3, 23.79], [-3.1, 6.78, 23.43], [-0.3, 5.91, 23.27], [2.53, 4.38, 21.74], [0.01, 0.14, 22.7], [2.39, 7.39, 22.26], [-2.48, 4.54, 21.76], [-0.14, 7.91, 21.76], [0.12, 3.0, 21.76]], "largest_force_eV_per_A": 0.192}, "notes_on_the_results": {"warnings": ["BN's bare levels, and so the dipole, are those of its partly filled plane, and may be far from a real surface's. So may the line-up, where the crystals hardly bond.", "BaSnF₆'s bare levels, and so the dipole, are those of its partly filled plane, and may be far from a real surface's. So may the line-up, where the crystals hardly bond.", "The joined cell has next to no gap in r²SCAN, so the offsets depend on how the states there are filled.", "The joined cell has rearranged, moving an atom of F in BaSnF₆ by 2.0 Å, and another search could end elsewhere.", "The crystals have begun to react or mix, and the values include that. These atoms have lost at least half of their shortest bonds to their own crystal, and are bonded to the other: 3 F of BaSnF₆ (from Sn to B)."]}, "run_times": ["structure search with the learned potential PET-MAD and D3 (200 atoms): 1,376 s on 16 vCPUs (AMD EPYC).", "r²SCAN+rVV10 potentials and edges of a bulk crystal in our DFT code, 2 runs (2 to 8 atoms): 5 to 6 s each on 16 vCPUs (AMD EPYC).", "HSE06 band edges of a bulk crystal in our DFT code, 2 runs (2 to 8 atoms): 6 to 8 s each on 16 vCPUs (AMD EPYC).", "r²SCAN+rVV10 relaxation of a slab in our DFT code, 8 runs (72 to 200 atoms): 55 to 1,801 s each on 16 vCPUs (AMD EPYC, Intel Xeon).", "r²SCAN+rVV10 single point of a slab in our DFT code, 5 runs (72 to 200 atoms): 36 to 270 s each on 16 vCPUs (AMD EPYC, Intel Xeon)."]}